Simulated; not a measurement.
{"series": "Adsorption of the dimethylaminosilanes on a free monolayer of WSe₂", "what_changes": "the number of amino groups", "about": "These values are gathered from the members' own records, and the series may have further members that aren't given here. A pair of members is compared in the methods that have both. The methods disagree on it if two put it in opposite orders, each by more than any stated margin, and it's otherwise too close to tell if one is within that margin. Signs are counted likewise. A percentage is null where the mean size is within the margin. Agreement between methods doesn't show that they're right.", "quantities": [{"quantity": "adsorption energy, in eV", "methods_and_checks": ["Plane-wave PAW DFT, with one adsorbate in a periodic slab's cell. A learned potential proposed the poses, r²SCAN+rVV10 relaxed the best, and the other functionals took its lowest structure, which they relaxed again on metals and left as it was elsewhere, so another form may be lower in them. Each value is for the lowest structure found in which the adsorbate stays whole, counted from the clean slab and the free adsorbate, and is negative for binding. A member that reacted in every start, or in effect in its lowest structure, is missing. Reactions weren't searched for and no barrier was calculated, so a member with no remark on a lower product may be only metastable too. Members can also differ in their cell, as each one's coverage shows, and unlike surfaces in their slab's thickness and in how fully they're ended."], "members": [{"member": "SiH4", "note": "0.7 per nm²; no bond to the surface; its class is unchecked against measurements", "r²SCAN+rVV10": -0.18, "rev-vdW-DF2": -0.18, "RPBE-D3": -0.23, "HSE06-D3": -0.33, "ωB97M-V": -0.23}, {"member": "SiH3(NMe2)", "note": "0.7 per nm²; no bond to the surface; its class is unchecked against measurements", "r²SCAN+rVV10": -0.44, "rev-vdW-DF2": -0.42, "RPBE-D3": -0.52, "HSE06-D3": -0.68, "ωB97M-V": -0.55}, {"member": "SiH(NMe2)3", "note": "0.7 per nm²; no bond to the surface; its class is unchecked against measurements", "r²SCAN+rVV10": -0.6, "rev-vdW-DF2": -0.56, "RPBE-D3": -0.73, "HSE06-D3": -0.96, "ωB97M-V": -0.74}], "agreement": {"margin": 0.05, "all methods": {"on_each_member's_sign": {"agree": 3, "disagree": 0}, "on_each_pair's_order": {"agree": 3, "disagree": 0}}, "rev-vdW-DF2 against r²SCAN+rVV10": {"on_each_member's_sign": {"agree": 3, "disagree": 0}, "on_each_pair's_order": {"agree": 3, "disagree": 0}, "mean_difference": 0.02, "mean_absolute_difference_as_percent_of_the_mean_size": 4.9, "mean_absolute_difference_in_changes_between_members_as_percent_of_their_mean_size": 9.5}, "RPBE-D3 against r²SCAN+rVV10": {"on_each_member's_sign": {"agree": 3, "disagree": 0}, "on_each_pair's_order": {"agree": 3, "disagree": 0}, "mean_difference": -0.0867, "mean_absolute_difference_as_percent_of_the_mean_size": 21.3, "mean_absolute_difference_in_changes_between_members_as_percent_of_their_mean_size": 19.0}, "HSE06-D3 against r²SCAN+rVV10": {"on_each_member's_sign": {"agree": 3, "disagree": 0}, "on_each_pair's_order": {"agree": 3, "disagree": 0}, "mean_difference": -0.25, "mean_absolute_difference_as_percent_of_the_mean_size": 61.5, "mean_absolute_difference_in_changes_between_members_as_percent_of_their_mean_size": 50.0}, "ωB97M-V against r²SCAN+rVV10": {"on_each_member's_sign": {"agree": 3, "disagree": 0}, "on_each_pair's_order": {"agree": 3, "disagree": 0}, "mean_difference": -0.1, "mean_absolute_difference_as_percent_of_the_mean_size": 24.6, "mean_absolute_difference_in_changes_between_members_as_percent_of_their_mean_size": 21.4}}}]}